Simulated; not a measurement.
{"subject": "a clean grain boundary", "material": "ZrN (rock salt)", "boundary": "Σ9 (114)[1-10] symmetric tilt boundary", "method": "Plane-wave PAW DFT in our DFT code, at 0 K, without vibrations or spin–orbit coupling, with r²SCAN from a ferromagnetic start, as it made the boundary magnetic. The cell is a periodic bicrystal of 88 atoms, with two equivalent boundaries about 13 Å apart. r²SCAN relaxed its atoms (to 0.01 eV/Å, from a shaken start in place of the program's test for saddles) and its third vector, with the other two held at r²SCAN's bulk lattice. The boundary's energy is the bicrystal's excess over the perfect crystal, on the same k-points in the plane. The work of separation is the energy to part one boundary into two faces in the same repeat, so it has no plastic work and no larger reconstruction. The faces are as the cut leaves them, and may keep part of the boundary. r²SCAN relaxed the faces on a coarser mesh, and their energy is on the bicrystal's. The values in PBEsol and RPBE are single points on r²SCAN's structures, scaled evenly to each method's own bulk volume. The bicrystal's mesh has 80 k-points, a Gaussian smearing of 0.15 eV is extrapolated to none, and the smooth cutoff's middle is 510 eV in r²SCAN, 480 eV in PBEsol and 480 eV in RPBE. The search for lower electronic states was on for these energies.", "search": "Potentials only proposed the structures. 483 trials, many with annealing, varied the grains' slide and the boundary's number of atoms, in repeats of up to 2 coincidence cells, at the crystal's own composition. Most ran on the learned potential NEP89, and the learned potential PET-MAD ranked the best. The first two searches, which were independent, ended on the same energy. r²SCAN relaxed 5 candidates, and this is the lowest that ended soundly, or the simplest within 0.003 J/m² plus 0.7% of it. The cut is the weakest that the potential found among 72 flat and wavy ones, with the two weakest compared in r²SCAN.", "lab_check": "Our energies of conducting compounds' boundaries have no lab check, as we found no usable measurement.", "our_tests": "These are of samples from all our crystals. Of 62 boundaries searched again, about three times as long and from other seeds, 4 fell by 3 to 5% in energy and no other by over 1%. In 30, grains 1.7 times as thick changed the energy by 1.3% on average (at most 6.5%), and the excess volume by 0.03 Å (10% of its mean). Relaxing 13 again, with no symmetry and the program's own tolerances and test for saddles, left 12 within 0.5%, while one grain of the other transformed. On six, VASP's r²SCAN was within 3% of our DFT code's in the work of separation, and in the energy within 4%, or 0.003 J/m² for a twin of 0.02.", "doubts": ["Its work of separation is an upper bound, as a larger repeat or a further search may find a weaker cut.", "In r²SCAN and RPBE the bicrystal is spin-polarised."], "geometry": {"relation": "The upper grain is the lower one turned by 180° about the boundary's normal.", "disorientation_deg": 38.9, "lower_grain's_directions": {"x": "[1-10]", "y": "[22-1]"}, "r²SCAN_lattice_constants_A": [4.586, 4.586, 4.586], "in_series": ["symmetric tilt about [1-10], at 38.9° (the tilt angle, which is 0° on (001))", "the misorientation of the (114) twin, on other planes through [1-10], at 0.0° (the plane's inclination to (114))"]}, "boundary_energy_J_m2": {"r²SCAN": 2.28, "PBEsol": 2.71, "RPBE": 2.114}, "work_of_separation_J_m2": {"r²SCAN": 2.0, "PBEsol": 1.98, "RPBE": 1.38}, "agreement": "The methods agree on the sign of the boundary's energy, and span 26% of r²SCAN's value. The methods agree on the sign of the work of separation, and span 31% of r²SCAN's value.", "r²SCAN_plain_faces": {"about": "r²SCAN relaxed the perfect crystal's slab, 14 Å thick or more and in its smallest repeat, at the flat cut on this plane that the potential found weakest. Where the grains' planes differ, it's the mean of their two slabs. The work to those faces is the work of that cleaving less the boundary's energy.", "work_of_cleaving_the_perfect_crystal_J_m2": 4.31, "work_of_separation_to_those_faces_J_m2": 2.03}, "r²SCAN_form": {"about": "A bond joins unlike atoms within 2.87 Å, so any between like atoms go uncounted. An atom is disturbed if its nearest shells, of twelve or more atoms, lie, as a root mean square, over a tenth of the shortest bond from their places in either grain. A hole's radius is the distance from its middle to the nearest nucleus. Counts are for one boundary.", "excess_volume_A3_per_A2": 0.77, "repeat_in_coincidence_cells": 1, "repeat's_area_A2": 44.6, "the_boundary's_plane_is": "no mirror or glide plane", "disturbed_atoms_per_nm2": 49.3, "net_bonds_missing_per_nm2": 20.2, "bonds_cut_in_separation_per_nm2": 13.4, "shortest_distances_A": {"bicrystal": {"N–N": 2.88, "N–Zr": 2.07, "Zr–Zr": 3.08}, "bulk": {"N–N": 3.24, "N–Zr": 2.29, "Zr–Zr": 3.24}}, "roomiest_hole's_radius_A": {"bicrystal": 2.23, "bulk": 1.99}}, "r²SCAN_sites": {"about": "The 12 most disturbed of the boundary's unlike sites, and then the bulk's.", "columns": ["element", "height_over_the_boundary_A", "in_each_repeat", "bonds", "shortest_bond_A", "mean_bond_A", "voronoi_volume_A3", "moment_muB"], "rows": [["N", -0.28, 1, 4, 2.07, 2.14, 13.5, 0.01], ["Zr", -0.32, 1, 4, 2.21, 2.29, 15.6, 0.0], ["Zr", -0.14, 1, 5, 2.21, 2.32, 14.6, 0.17], ["Zr", -0.06, 1, 6, 2.15, 2.43, 13.9, 0.0], ["N", 0.02, 1, 5, 2.15, 2.36, 14.8, 0.0], ["N", -1.32, 1, 5, 2.12, 2.28, 14.0, 0.03], ["Zr", 1.39, 1, 3, 2.25, 2.25, 18.2, 0.24], ["N", -1.65, 1, 5, 2.18, 2.38, 14.6, 0.0], ["N", 1.24, 1, 5, 2.17, 2.33, 13.9, 0.0], ["Zr", -1.69, 1, 5, 2.3, 2.31, 14.2, 0.23], ["N", 1.83, 1, 6, 2.25, 2.25, 11.5, 0.01], ["Zr", -2.09, 1, 6, 2.08, 2.27, 11.7, 0.0], ["Zr", "bulk", null, 6, 2.29, 2.29, 12.1, 0.0], ["N", "bulk", null, 6, 2.29, 2.29, 12.1, 0.0]]}, "r²SCAN_other_forms": [{"repeat_in_coincidence_cells": 1, "boundary_energy_J_m2": 2.419, "excess_volume_A3_per_A2": 0.63}, {"repeat_in_coincidence_cells": 1, "boundary_energy_J_m2": 2.453, "excess_volume_A3_per_A2": 1.2}], "r²SCAN_structure": {"about": "The relaxed bicrystal, in Cartesian Å. One boundary lies at z = 12.66, and the other at about 0.", "cell": [[3.243, 0.0, 0.0], [0.0, 13.758, 0.0], [0.0, 0.0, 25.313]], "atoms": ["N 1.75 10.99 0.02", "N 1.69 0.12 1.24", "Zr 1.68 7.17 1.39", "Zr 0.01 1.73 1.63", "N 0.06 8.66 1.83", "N 1.65 3.19 2.20", "Zr 1.69 10.17 2.28", "Zr 0.04 4.72 2.83", "N 0.06 11.64 2.87", "Zr 1.68 13.13 3.32", "N 1.67 6.28 3.45", "N 0.05 0.89 3.87", "Zr 0.06 7.82 3.93", "Zr 1.66 2.44 4.40", "N 1.68 9.37 4.46", "N 0.05 3.97 4.97", "Zr 0.06 10.88 5.07", "N 1.68 12.42 5.50", "Zr 1.67 5.50 5.51", "Zr 0.06 0.14 6.10", "N 0.05 7.04 6.10", "N 1.67 1.67 6.61", "Zr 1.68 8.58 6.62", "Zr 0.04 3.18 7.12", "N 0.06 10.08 7.21", "N 1.67 4.72 7.67", "Zr 1.68 11.64 7.69", "Zr 0.05 6.22 8.28", "N 0.06 13.13 8.35", "N 1.67 7.77 8.79", "Zr 1.69 0.90 8.90", "N 0.05 2.39 9.27", "Zr 0.05 9.33 9.37", "Zr 1.65 3.89 9.74", "N 1.69 10.85 9.84", "N 0.03 5.42 10.35", "Zr 0.09 12.27 10.57", "Zr 1.67 6.95 10.97", "N 1.73 0.08 11.00", "N 0.04 8.54 11.34", "Zr 3.22 4.43 12.33", "N 0.02 11.23 12.37", "Zr 1.64 9.73 12.52", "Zr 2.82 1.08 12.60", "N 1.50 2.77 12.68", "N 1.56 13.64 13.90", "Zr 1.56 6.59 14.04", "Zr 3.23 12.03 14.28", "N 3.18 5.10 14.49", "N 1.60 10.56 14.86", "Zr 1.55 3.58 14.93", "Zr 3.20 9.03 15.49", "N 3.18 2.12 15.53", "Zr 1.57 0.63 15.97", "N 1.57 7.48 16.10", "N 3.19 12.86 16.53", "Zr 3.19 5.94 16.58", "Zr 1.58 11.31 17.06", "N 1.56 4.38 17.12", "N 3.20 9.79 17.63", "Zr 3.18 2.88 17.72", "N 1.56 1.34 18.16", "Zr 1.57 8.26 18.17", "Zr 3.19 13.62 18.76", "N 3.19 6.72 18.76", "N 1.57 12.09 19.27", "Zr 1.57 5.18 19.28", "Zr 3.20 10.58 19.78", "N 3.18 3.68 19.86", "N 1.57 9.04 20.33", "Zr 1.56 2.12 20.35", "Zr 3.20 7.53 20.93", "N 3.18 0.63 21.00", "N 1.57 5.99 21.45", "Zr 1.55 12.85 21.56", "N 3.19 11.37 21.93", "Zr 3.19 4.43 22.02", "Zr 1.60 9.86 22.39", "N 1.56 2.91 22.50", "N 3.21 8.34 23.01", "Zr 3.15 1.49 23.23", "Zr 1.57 6.81 23.63", "N 1.52 13.68 23.66", "N 3.20 5.22 23.99", "Zr 0.02 9.32 24.99", "N 3.23 2.53 25.03", "Zr 1.61 4.02 25.18", "Zr 0.42 12.68 25.26"]}, "notes_on_the_results": {"doubts": ["In r²SCAN, PBEsol and RPBE the cleaved cell is spin-polarised."]}, "run_times": ["search for the boundary's low forms, on the learned potential NEP89 (in LAMMPS) and the learned potential PET-MAD, 2 runs: 355 to 454 s each on 16 vCPUs (AMD EPYC, Intel Xeon).", "r²SCAN relaxation of the bulk, in our DFT code (2 atoms): 17 s on 16 vCPUs (AMD EPYC).", "r²SCAN relaxation of one form of the boundary, with single points of it and of the perfect crystal, in our DFT code, 3 runs (88 atoms): 656 to 1,026 s each on 16 vCPUs (AMD EPYC, Intel Xeon).", "r²SCAN relaxation of one form of the boundary, with single points of it and of the perfect crystal, in our DFT code (180 atoms): 2,166 s on 32 vCPUs (Intel Xeon).", "r²SCAN relaxation of one form of the boundary, with single points of it and of the perfect crystal, in our DFT code, 5 runs (88 to 180 atoms): 37 to 161 s each on one H100.", "r²SCAN single points of the bicrystal and the perfect crystal, in our DFT code, 4 runs (88 atoms): 33 to 100 s each on one H100.", "search for the weakest cut, on the learned potential PET-MAD, 2 runs (88 atoms): 89 to 98 s each on 16 vCPUs (AMD EPYC).", "r²SCAN relaxation and single point of the cleaved cell, in our DFT code, 5 runs (52 to 88 atoms): 46 to 193 s each on one H100.", "PBEsol relaxation of the bulk, in our DFT code (2 atoms): 16 s on 16 vCPUs (AMD EPYC).", "PBEsol single points of the bicrystal and the perfect crystal, in our DFT code (88 atoms): 27 s on one H100.", "PBEsol single point of the cleaved cell, in our DFT code (88 atoms): 54 s on one H100.", "RPBE relaxation of the bulk, in our DFT code (2 atoms): 15 s on 16 vCPUs (AMD EPYC).", "RPBE single points of the bicrystal and the perfect crystal, in our DFT code (88 atoms): 34 s on one H100.", "RPBE single point of the cleaved cell, in our DFT code (88 atoms): 54 s on one H100.", "search for the perfect crystal's weakest flat cut, on the learned potential PET-MAD (52 atoms): 42 s on 8 vCPUs (AMD EPYC)."]}